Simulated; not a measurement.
{"material": "Cmcm HfSi₂(001) on P-3m1 La₂O₃(01-11)", "family": "metals on semiconductors and insulators", "design": {"substrate": "La2O3", "film": "HfSi2", "fit": 1}, "method": "One abrupt interface between two stoichiometric slabs in vacuum, at 0 K, with the film strained to the substrate. Indices are on the axes of each space group's standard setting. Each crystal was relaxed beforehand in r²SCAN+rVV10 in VASP. The learned potential PET-MAD ranked its faces and endings, and with D3 chose the arrangement, and but for magnetic metals and some other magnets set the film's thinning and inner displacements and each slab's far face, which DFT holds as they are. r²SCAN+rVV10 in our DFT code (PAW, 480 eV, dipole correction) relaxed up to 6 Å on each side of the interface, and the same atoms of each slab alone, for up to three pairs of endings. The values are those of the pair with the highest work of separation less the cost of its two cuts, which is the potential's less what the bare slabs gain in DFT. Band edges are those of the unstrained bulk crystals in HSE06, plus any spin–orbit shift from r²SCAN in VASP, lined up by the atoms' potentials in each slab's middle, and followed to the interface along any field there.", "check_against_measurements": {"summary": "The barriers were compared with published measurements on 249 pairs, whatever face was measured and with a pair's two barriers related by its measured gap, and were 0.45 eV off for electrons and 0.53 for holes (root mean square), with the largest misses on wide gaps. Their differences between two substrates under one metal beat predicting none, though for electrons only narrowly without the gaps of over 5 eV, but those between two metals on one substrate didn't: they were 0.44 eV off against 0.38, though 70% of those measured at 0.2 eV or more had the right sign. The works were compared with those of 62 pairs, mostly from liquid drops on ceramics or glass and then raised by 28% (the median by which the solid metals' calculated surface energies exceed their liquids' measured surface tensions), and were 0.76 J/m² too high on average, most of all on nitrides, SiC and diamond, and their differences were worse than predicting none (1.04 against 0.54 J/m²). The dipole is unchecked. Where two metals' barriers were calculated to differ by 0.65 eV or more, the measured difference was typically a third of that, so a ranking of metals is the calculation's, and may not hold in real contacts. The 25 electron barriers that were calculated at 0.6 eV or less, with 1.5 eV or more for holes, were 0.5 eV too low on average. About a fifth of the library was added after this comparison: most of its magnets, ordered alloys and semimetals, every crystal of over 24 atoms, and those with Pr, Nd or a noble gas. Eleven electron barriers with those metals, seven of them Cr's, were then 0.77 eV off, or 0.43 without Cr on BN, which was 2.2 eV too low. Three more were stopped unfinished.", "properties": {"electron barrier": {"bar": "missed, with an error in a change of substrate of 0.63 eV, against a bar of 0.40 and 1.31 for predicting no change", "least_change_taken_as_resolved": "0.65 eV"}, "hole barrier": {"bar": "missed, with an error in a change of substrate of 0.80 eV, against a bar of 0.40 and 1.71 for predicting no change", "least_change_taken_as_resolved": "0.8 eV"}}, "failed": {"a barrier's change between two metals on one substrate": "an error of 0.44 eV, against a bar of 0.40 and 0.38 for predicting no change", "work of separation": "an error in a change of 1.04 J/m², against a bar of 0.45 and 0.54 for predicting no change"}}, "known_limit": "Against measurements of liquid metals on crystals with a gap, this method's works of separation did worse than predicting no change. They are those of ideal, clean faces, and can be many times the measured ones, above all on diamond, SiC and nitrides.", "warnings": ["Nothing tests how far the two crystals would react in time, or whether this interface could be grown. Other faces, endings or oxygen contents can give very different values."], "substrate": {"formula": "La2O3", "space_group": "P-3m1", "lattice_lengths_A": [3.924, 3.924, 6.077], "face": "(01-11)", "cells_in_the_ending": 1, "outer_planes_before_relaxing": "O, LaO at 0.8 Å, La at 1.2 Å, O at 1.9 Å", "on_the_relaxed_bare_face": "each element's outermost atom lies at a depth of 0.0 Å for O and 0.6 Å for La", "hse06_gap_eV": 5.27, "r2scan_rvv10_gap_without_spin_orbit_coupling_eV": 4.18, "spin_orbit_coupling_included": true, "bare_ionisation_energy_eV": 5.92, "bare_electron_affinity_eV": 0.65}, "film": {"formula": "HfSi2", "space_group": "Cmcm", "lattice_lengths_A": [3.649, 14.542, 3.638], "face": "(001)", "cells_in_the_ending": 1, "outer_planes_before_relaxing": "HfSi₂, HfSi₂ at 1.8 Å", "on_the_relaxed_bare_face": "each element's outermost atom lies at a depth of 0.0 Å for Si and 0.3 Å for Hf", "note": "The lattice lengths are the unstrained crystal's, and the bare levels the strained film's.", "bare_work_function_eV": 4.53}, "fit": "2 cells of HfSi₂(001) on 2 of La₂O₃(01-11), with [100] along [1-213], in 54.6 Å² and 112 atoms; the film is strained by +4.8% and −1.7% in the plane and −0.6% along its normal", "values": {"electron_barrier_eV": 1.59, "hole_barrier_eV": 3.68, "work_of_separation_J_per_m2": 1.47, "shortest_distance_across_A": 1.8, "interface_dipole_eV": 2.29}, "standard_errors": {}, "definitions": {"electron_barrier_eV": "The substrate's conduction edge less the Fermi level.", "hole_barrier_eV": "The Fermi level less the substrate's valence edge.", "work_of_separation_J_per_m2": "The energy to part the interface into two relaxed slabs, with the film still strained.", "shortest_distance_across_A": "The shortest distance between an atom of the substrate and one of the film.", "interface_dipole_eV": "How far joining raises the film's levels against the substrate's, from where a common vacuum level puts them."}, "search": ["the learned potential PET-MAD, with D3's dispersion, relaxed 32 placings, and has a work of separation of 1.73 J/m² for this one", "La₂O₃ ends, before relaxing and in one cell of its face, in O, LaO at 0.8 Å, La at 1.2 Å, O at 1.9 Å", "HfSi₂ ends, before relaxing and in one cell of its face, in HfSi₂, HfSi₂ at 1.8 Å"], "other_endings": [], "bonding": "shortest distance across 1.80 Å (Si–O, the film's atom first); contacts within 1.17 times their covalent radii and 0.7 Å of both atoms' shortest: Si–O 1.8 per nm² at 1.80 Å, Hf–O 3.7 per nm² at 2.09–2.11 Å, Si–La 7.3 per nm² at 2.97–3.44 Å", "structure": {"cell_A": [[-1.962, 6.963, 0.0], [-7.848, 0.0, 0.0], [0.0, 0.0, 46.08]], "symbols": "O La O La O O La O La O O La O La O O La O La O O La O La O O La O La O O La O La O O La O La O O La O La O O La O La O O La O La O O La O La O O La O La O O La O La O Hf Si Si Hf Si Si Hf Si Si Hf Si Si Hf Si Si Hf Si Si Hf Si Si Hf Si Si Hf Si Si Hf Si Si Hf Si Si Hf Si Si Hf Si Si Hf Si Si", "substrate_atoms": 70, "positions_from_the_learned_potential_A": [[-1.96, 5.97, 6.76], [-7.85, 4.84, 7.34], [-1.96, 2.83, 7.77], [-7.85, 1.05, 7.9], [-3.92, 6.9, 8.55], [-7.85, 4.35, 9.61], [-1.96, 3.18, 10.24], [-7.85, 1.31, 10.44], [-7.85, 6.43, 10.83], [-1.96, 5.31, 11.47], [-1.96, 2.65, 12.56], [-7.85, 1.53, 13.23], [-7.85, 6.63, 13.49], [-1.96, 4.78, 13.75], [-7.85, 3.65, 14.42], [-7.85, 0.99, 15.53], [-7.85, 6.83, 16.2], [-1.96, 4.98, 16.46], [-7.85, 3.12, 16.72], [-1.96, 1.99, 17.39], [-7.85, 6.3, 18.5], [-1.96, 5.17, 19.16], [-7.85, 3.32, 19.42], [-1.96, 1.46, 19.69], [-7.85, 0.34, 20.35], [-1.98, 4.67, 21.52], [-7.87, 3.56, 22.16], [-1.95, 1.61, 22.33], [-1.99, 6.82, 22.64], [-7.78, 5.7, 23.35], [-8.01, 3.08, 24.54], [-1.84, 1.75, 25.42], [-4.55, 0.43, 26.12], [-7.95, 5.27, 25.65], [-1.96, 3.77, 26.58], [-5.89, 5.97, 6.76], [-3.93, 4.84, 7.34], [-5.88, 2.83, 7.77], [-3.93, 1.05, 7.9], [-7.85, 6.9, 8.55], [-3.92, 4.35, 9.61], [-5.89, 3.18, 10.24], [-3.93, 1.31, 10.44], [-3.92, 6.43, 10.83], [-5.88, 5.31, 11.47], [-5.89, 2.65, 12.56], [-3.92, 1.53, 13.23], [-3.92, 6.63, 13.49], [-5.89, 4.78, 13.75], [-3.92, 3.65, 14.42], [-3.92, 0.99, 15.53], [-3.92, 6.83, 16.2], [-5.89, 4.98, 16.46], [-3.92, 3.12, 16.72], [-5.89, 1.99, 17.39], [-3.92, 6.3, 18.5], [-5.89, 5.17, 19.16], [-3.92, 3.32, 19.42], [-5.89, 1.46, 19.69], [-3.92, 0.34, 20.35], [-5.88, 4.67, 21.49], [-3.92, 3.51, 22.13], [-5.91, 1.76, 22.54], [-5.87, 6.82, 22.57], [-4.0, 5.64, 23.36], [-3.77, 2.89, 24.48], [-5.94, 2.07, 25.11], [-0.02, 0.02, 25.1], [-3.67, 5.04, 25.54], [-5.81, 4.3, 26.21], [-5.53, 4.31, 39.0], [-3.02, 3.08, 39.32], [-8.05, 5.53, 39.02], [-2.42, 5.03, 37.43], [-5.15, 6.27, 37.3], [-7.65, 3.79, 37.36], [-5.55, 4.3, 35.51], [-2.65, 3.09, 35.53], [-8.14, 5.52, 35.5], [-2.37, 5.03, 33.72], [-5.22, 6.25, 33.72], [-7.64, 3.8, 33.72], [-5.53, 4.29, 31.91], [-2.72, 3.07, 31.89], [-8.12, 5.52, 31.92], [-2.43, 5.03, 30.1], [-5.21, 6.24, 30.08], [-7.6, 3.73, 30.07], [-5.54, 4.24, 28.29], [-2.81, 3.22, 28.05], [-8.07, 5.57, 28.62], [-4.55, 0.83, 39.0], [-4.0, 6.56, 39.32], [-7.07, 2.05, 39.02], [-1.44, 1.55, 37.43], [-4.17, 2.79, 37.3], [-6.67, 0.31, 37.36], [-4.57, 0.82, 35.51], [-3.63, 6.57, 35.53], [-7.16, 2.04, 35.5], [-1.39, 1.55, 33.72], [-4.24, 2.77, 33.72], [-6.66, 0.32, 33.72], [-4.56, 0.82, 31.93], [-3.69, 6.58, 31.9], [-7.15, 2.04, 31.94], [-1.47, 1.57, 30.02], [-4.22, 2.73, 30.09], [-6.65, 0.4, 30.07], [-4.48, 0.8, 28.13], [-3.84, 6.53, 28.21], [-7.16, 1.99, 28.3]], "relaxed_positions_A": [[-1.96, 5.97, 6.76], [-7.85, 4.84, 7.34], [-1.96, 2.83, 7.77], [-7.85, 1.05, 7.9], [-3.92, 6.9, 8.55], [-7.85, 4.35, 9.61], [-1.96, 3.18, 10.24], [-7.85, 1.31, 10.44], [-7.85, 6.43, 10.83], [-1.96, 5.31, 11.47], [-1.96, 2.65, 12.56], [-7.85, 1.53, 13.23], [-7.85, 6.63, 13.49], [-1.96, 4.78, 13.75], [-7.85, 3.65, 14.42], [-7.85, 0.99, 15.53], [-7.85, 6.83, 16.2], [-1.96, 4.98, 16.46], [-7.85, 3.12, 16.72], [-1.96, 1.99, 17.39], [-7.85, 6.3, 18.5], [-1.96, 5.17, 19.16], [-7.85, 3.32, 19.42], [-1.96, 1.46, 19.69], [-7.85, 0.34, 20.35], [-1.97, 4.65, 21.51], [-7.87, 3.54, 22.2], [-1.95, 1.61, 22.26], [-1.98, 6.82, 22.66], [-7.78, 5.69, 23.36], [-7.99, 3.02, 24.54], [-1.84, 1.69, 25.54], [-4.52, 0.38, 26.12], [-7.92, 5.24, 25.68], [-1.92, 3.75, 26.62], [-5.89, 5.97, 6.76], [-3.93, 4.84, 7.34], [-5.88, 2.83, 7.77], [-3.93, 1.05, 7.9], [-7.85, 6.9, 8.55], [-3.92, 4.35, 9.61], [-5.89, 3.18, 10.24], [-3.93, 1.31, 10.44], [-3.92, 6.43, 10.83], [-5.88, 5.31, 11.47], [-5.89, 2.65, 12.56], [-3.92, 1.53, 13.23], [-3.92, 6.63, 13.49], [-5.89, 4.78, 13.75], [-3.92, 3.65, 14.42], [-3.92, 0.99, 15.53], [-3.92, 6.83, 16.2], [-5.89, 4.98, 16.46], [-3.92, 3.12, 16.72], [-5.89, 1.99, 17.39], [-3.92, 6.3, 18.5], [-5.89, 5.17, 19.16], [-3.92, 3.32, 19.42], [-5.89, 1.46, 19.69], [-3.92, 0.34, 20.35], [-5.89, 4.65, 21.47], [-3.92, 3.5, 22.17], [-5.9, 1.73, 22.45], [-5.87, 6.82, 22.59], [-4.01, 5.64, 23.38], [-3.75, 2.85, 24.48], [-5.91, 2.05, 25.2], [-0.03, -0.03, 25.11], [-3.66, 5.01, 25.58], [-5.81, 4.27, 26.23], [-5.51, 4.29, 39.04], [-3.01, 3.06, 39.37], [-8.03, 5.52, 39.07], [-2.41, 5.01, 37.47], [-5.14, 6.25, 37.34], [-7.64, 3.78, 37.4], [-5.54, 4.28, 35.55], [-2.64, 3.08, 35.57], [-8.13, 5.5, 35.54], [-2.36, 5.01, 33.76], [-5.21, 6.24, 33.76], [-7.63, 3.78, 33.76], [-5.51, 4.28, 31.94], [-2.73, 3.06, 31.92], [-8.12, 5.5, 31.95], [-2.43, 5.02, 30.14], [-5.23, 6.22, 30.1], [-7.61, 3.72, 30.08], [-5.51, 4.21, 28.32], [-2.86, 3.22, 28.07], [-8.08, 5.57, 28.63], [-4.53, 0.81, 39.04], [-3.99, 6.54, 39.37], [-7.05, 2.04, 39.07], [-1.43, 1.53, 37.47], [-4.16, 2.77, 37.34], [-6.66, 0.29, 37.4], [-4.56, 0.8, 35.55], [-3.62, 6.56, 35.57], [-7.14, 2.02, 35.54], [-1.38, 1.53, 33.76], [-4.23, 2.75, 33.76], [-6.65, 0.3, 33.76], [-4.54, 0.81, 31.97], [-3.71, 6.57, 31.92], [-7.14, 2.04, 31.95], [-1.48, 1.54, 30.05], [-4.2, 2.7, 30.12], [-6.64, 0.37, 30.12], [-4.46, 0.76, 28.17], [-3.84, 6.54, 28.24], [-7.13, 1.96, 28.33]], "largest_force_eV_per_A": 0.074}, "run_times": ["structure search with the learned potential PET-MAD and D3 (112 atoms): 156 s on 16 vCPUs (Intel Xeon).", "r²SCAN+rVV10 potentials and edges of a bulk crystal in our DFT code (5 atoms): 6 s on 16 vCPUs (AMD EPYC).", "HSE06 band edges of a bulk crystal in our DFT code (5 atoms): 7 s on 16 vCPUs (AMD EPYC).", "r²SCAN+rVV10 relaxation of a slab in our DFT code, 3 runs (42 to 112 atoms): 44 to 185 s each on 16 vCPUs (AMD EPYC).", "r²SCAN+rVV10 single point of a slab in our DFT code, 3 runs (42 to 112 atoms): 31 to 290 s each on 16 vCPUs (AMD EPYC, Intel Xeon)."]}